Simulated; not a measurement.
{"reaction": "WCp2 + SiH2Cl2 → W(SiH2Cl)Cp2Cl", "what": "Oxidative addition in the gas: the metal inserts into the Si–Cl bond of SiH2Cl2.", "abbreviations": {"Cp": "cyclopentadienyl, C5H5"}, "about": "One reaction of two uncharged molecules in the gas. The first is a precursor for atomic layer or chemical vapour deposition, a fragment of one or the product of its earlier exchanges, and the other a co-reactant, etchant, by-product or radical that it may meet. Such reactions run where doses overlap, and are only analogues of those on a surface. The reaction was listed by rule, so the same pair may react faster in another way, and its molecules may never have been made. Each is taken as a monomer, though some, such as BH3 and many of Al's, dimerise. Formulas show which atoms are joined, and no multiple bonds.", "method": {"program": "PySCF 2.15.1, in Gaussian basis sets with density fitting. Elements beyond Kr have scalar-relativistic core potentials, and lighter ones no relativity.", "search": "The learned potential OrbMol-v2 searched each molecule's shapes, conformers and spins. It sought the path from random guesses with the bonds half made, and by drawing the free molecules together, and followed each saddle down on both sides. Isomers of one complex are taken to interconvert freely.", "structures": "The lowest few forms of each molecule and the lowest path's saddles were relaxed in ωB97X-D3(BJ), in def2-TZVP with def2-SVP on C and H. So were that path's intermediates, and the reactants' complex and the deepest one where the potential binds them by over 34 kJ/mol, in one whole spin. That functional also gave the harmonic vibrations (by finite differences), the dipoles, the Mayer bond orders and the Hirshfeld charges, whose free atoms are spherical, spin-restricted Hartree–Fock ones.", "energies": "Single points on those structures in def2-TZVPD, with no counterpoise correction. ωB97M-V is the main method, and each molecule has the spin that is lowest in it. Open shells are unrestricted, and so is a singlet saddle, pair's complex or molecule with a partly filled d shell, where ωB97X-D3(BJ) finds that lower. Those states were tested for stability only in that functional, from which the others start. The d⁰ molecules of Cr, Ru and Os were tested too, unless a doubt says otherwise, but are taken as open shells only where all four functionals prefer that by 8 kJ/mol or more, since exact exchange favours it. Other singlet molecules are restricted and untested. r²SCAN has no exact exchange, and usually puts barriers too low. Spin–orbit coupling is left out, but for the levels of free O, OH and halogen atoms, which are from separate first-order PBE0 runs in our DFT code.", "thermal_terms": "Ideal gases at 1 bar, of rigid rotors with unscaled harmonic vibrations, each in one conformer. The entropy of modes under about 100 cm⁻¹ is damped by Grimme's formula. All the methods share these terms.", "rates": "Transition-state theory from the free reactants over each saddle, with Eckart's tunnelling. That is in series with their meeting, as hard spheres 5 Å across, and with the products' parting, by detailed balance with such a meeting (or for a single product, with its falling apart at kT/h). They're forward rates, in the limit of high pressure, with any complex in a steady state. An error of 10 kJ/mol changes one eightfold at 300 °C. The shared entropies' error can be tenfold too, and isn't in the spread."}, "known_errors": ["Against measurements on small molecules, ωB97M-V missed three of our five marks. Its reaction enthalpies are off by 7 kJ/mol on average (8%) in 27 cases with no transition metal, which passed, and by 20 (24%) in 14 with one, which missed. Its 16 rates of abstraction are off threefold on average, which passed. Its 12 other rates are off twentyfold, and their changes between like cases by 106%, which missed. The worst are its only two of transition metals: Ti(NMe2)4 with NH3 is ten million times too slow, for no known reason, and Fe(CO)4 with H2, which changes spin, 20,000 times too fast. Its 20 activation energies are off by 7 kJ/mol (42%), which missed. In that order CCSD(T), which lacks that Ti case, is off by 6%, 16%, elevenfold, eightfold and 21%. Four more cases have no calculated rate. Nearly all the rates are of silanes and germanes, and none is of Mo, W, Ru, Rh or Ir, nor of an exchange between centres, a silylation, an addition to an oxo or a transfer of O.", "In 47 random cases with a rate, most of them small, a separate search from other random starts gave one over ten times higher in 1 (2%), by 300,000 times, and over ten times lower in 2.", "DFT refines only the potential's lowest saddle for a stage, unless that fails. "], "molecules": {"WCp2": {"spin": "triplet", "other_spins_over_it_kJ_mol": {"singlet, as one determinant that mixes spins (⟨S²⟩ is 0.99 in ωB97M-V), so the pure spin's gap can be twice this": {"ωB97M-V": 17.7, "PW6B95-D3(BJ)": 16.2, "PBE0-D3(BJ)": 18.0, "r²SCAN-D4": 18.8}}, "charges_e": ["W +0.20"], "dipole_D": 0.37, "symmetry_number": 10}, "SiH2Cl2": {"spin": "singlet", "reacting_bonds": ["Si–Cl 2.04 Å, order 1.18"], "charges_e": ["Si +0.35"], "dipole_D": 1.23, "symmetry_number": 2}, "W(SiH2Cl)Cp2Cl": {"spin": "singlet", "reacting_bonds": ["W–Si 2.50 Å, order 0.85", "W–Cl 2.46 Å, order 0.80"], "charges_e": ["W +0.22"], "dipole_D": 5.59, "symmetry_number": 1}}, "the_parted_bond_in_the_product": "Si–Cl 2.88 Å, order 0.12", "reaction_enthalpy_at_298_K_kJ_mol": {"ωB97M-V": -179.4, "PW6B95-D3(BJ)": -197.8, "PBE0-D3(BJ)": -187.5, "r²SCAN-D4": -174.5, "range": "23.3 kJ/mol, 13% of their mean size", "signs": "agree"}, "of_which_zero_point_kJ_mol": 14.7, "reaction_entropy_at_298_K_J_mol_K": -195.6, "ωB97M-V_reaction_free_energy_at_1_bar_kJ_mol": {"100 °C": -106.2, "200 °C": -86.4, "300 °C": -66.7, "400 °C": -47.1}, "paths": [{"whole_spin": "singlet", "tries": 88, "path": "The lowest found, which DFT didn't confirm whole, so it has no rate. A lower one may exist.", "stages": [{"no_saddle_in_DFT": "On the potential the free reactants can fall together into the product with no barrier. ωB97X-D3(BJ) single points at 27 places on that approach, from +30 to -235 kJ/mol over those molecules in their lowest spins, rise by 28 kJ/mol, so there may be a barrier of up to about that, but a search from their top found no saddle of this reaction."}]}, {"whole_spin": "triplet", "tries": 208, "path": "The lowest found. A lower one may exist.", "stages": [{"saddle_between": "the reactants' complex and the product, by descents in DFT", "imaginary_mode_cm-1": "131i", "enthalpy_over_the_free_reactants_at_298_K_kJ_mol": {"ωB97M-V": 5.7, "PW6B95-D3(BJ)": -11.4, "PBE0-D3(BJ)": -6.3, "r²SCAN-D4": -3.6, "range": "17.1 kJ/mol, of values near zero", "signs": "differ"}, "of_which_zero_point_kJ_mol": 7.9, "entropy_at_298_K_J_mol_K": -178.4, "parting": ["Si–Cl 2.35 Å, order 0.64"], "forming": ["W–Si 2.54 Å, order 0.81", "W–Cl 3.14 Å, order 0.32"], "other_bonds_between_the_two": ["W–H 2.84 Å, order 0.14", "C–Si 2.76 Å, order 0.15"], "charge_on_the_first_reactants_atoms_e": 0.52, "spin_on_them": 1.75, "structure_Å": "W 0.00 0.00 0.00; C -1.55 -1.40 0.97; H -2.30 -1.16 1.72; C -1.77 -1.42 -0.45; H -2.66 -1.05 -0.95; C -0.60 -1.94 -1.06; H -0.44 -2.07 -2.13; C 0.34 -2.27 -0.03; H 1.33 -2.69 -0.18; C -0.25 -1.96 1.22; H 0.21 -2.08 2.20; C 1.56 1.69 0.43; H 1.81 1.98 1.45; C 2.18 0.66 -0.34; H 3.01 0.04 -0.02; C 1.51 0.60 -1.61; H 1.76 -0.08 -2.42; C 0.48 1.59 -1.61; H -0.22 1.79 -2.42; C 0.51 2.26 -0.36; H -0.15 3.06 -0.05; Cl -2.64 1.71 0.12; Si -1.20 1.17 1.91; H -0.06 0.58 2.78; H -2.37 0.71 2.70; Cl -0.85 3.16 2.45"}], "lowest_complexes_found": [{"what": "the reactants' complex", "enthalpy_over_the_free_reactants_at_298_K_kJ_mol": {"ωB97M-V": -39.0, "PW6B95-D3(BJ)": -53.7, "PBE0-D3(BJ)": -48.8, "r²SCAN-D4": -42.9, "range": "14.7 kJ/mol, 32% of their mean size", "signs": "agree"}, "entropy_at_298_K_J_mol_K": -178.4, "parting": ["Si–Cl 2.29 Å, order 0.71"], "forming": ["W–Si 2.54 Å, order 0.72", "W–Cl 3.22 Å, order 0.25"], "other_bonds_between_the_two": ["W–Cl 3.23 Å, order 0.25", "C–Si 2.87 Å, order 0.14", "C–Si 2.87 Å, order 0.14"], "charge_on_the_first_reactants_atoms_e": 0.58, "spin_on_them": 1.78}]}], "rates": {"whole_spin": "triplet", "°C": [100, 200, 300, 400], "log10_rate_constant_cm3_per_molecule_and_s": {"ωB97M-V": [-16.5, -16.2, -15.9, -15.7], "PW6B95-D3(BJ)": [-14.1, -14.3, -14.4, -14.4], "PBE0-D3(BJ)": [-14.9, -14.9, -14.8, -14.8], "r²SCAN-D4": [-15.2, -15.2, -15.1, -15.0], "range": [2.4, 1.9, 1.5, 1.3]}, "ωB97M-V_log10_chance_per_collision": [-6.9, -6.6, -6.4, -6.2], "ωB97M-V_limited_at_300_°C_by": "a saddle", "ωB97M-V_tunnelling_factor_at_the_highest_saddle": [1.0, 1.0, 1.0, 1.0]}, "doubts": ["A single product has to lose its energy in collisions, so at a reactor's low pressure the rate can be far lower, or the product may fall apart in another way.", "An open 5d shell has strong spin–orbit coupling, which is left out, and can move these energies by tens of kJ/mol.", "Some of these results are doubtful; see the notes after them."], "notes_on_the_results": {"doubts": ["The rate is the triplet path's, which the products in their lowest spins can reach only by a change of spin. That crossing wasn't calculated, and can make it far slower, unless they can first form in that spin at little cost.", "Its highest saddle lies below the free reactants in electronic energy, where transition-state theory overstates the rate. No barrier was sought on the way into the complex before it."]}, "run_times": ["search over shapes, conformers and spins, with the learned potential OrbMol-v2, 2 runs (5 to 21 atoms): 13 to 312 s each on 4 vCPUs (AMD EPYC, Intel Xeon).", "ωB97X-D3(BJ) relaxations and vibrations, and single points in four functionals, in PySCF (21 atoms): 5,001 s on 8 vCPUs (AMD EPYC).", "ωB97X-D3(BJ) relaxations and vibrations, and single points in four functionals, in PySCF (5 atoms): 66 s on 4 vCPUs (AMD EPYC).", "search over shapes, conformers and spins, with the learned potential OrbMol-v2 (26 atoms): 321 s on 16 vCPUs (AMD EPYC).", "ωB97X-D3(BJ) relaxations and vibrations, and single points in four functionals, in PySCF (26 atoms): 7,482 s on 16 vCPUs (Intel Xeon).", "search for a reaction's path, with the learned potential OrbMol-v2, 3 runs (26 atoms): 796 to 1,361 s each on 16 vCPUs (AMD EPYC, Intel Xeon).", "ωB97X-D3(BJ) single points along a path, and a saddle search from its top, in PySCF (26 atoms): 18,579 s on 16 vCPUs (AMD EPYC).", "ωB97X-D3(BJ) saddle search and vibrations, and single points in four functionals, in PySCF (26 atoms): 11,375 s on 16 vCPUs (AMD EPYC).", "ωB97X-D3(BJ) relaxation of a complex, its vibrations, and single points in four functionals, in PySCF (26 atoms): 6,578 s on 16 vCPUs (AMD EPYC)."]}